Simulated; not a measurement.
{"material": "amorphous Sb₂₀As₁₃Se₆₇", "family": "chalcogenide glasses", "design": {"Ge": 0, "As": 13, "Sb": 20, "Si": 0, "Ga": 0, "chalcogens": {"Se": 100}}, "nominal_atomic_percent": {"Sb": 20, "As": 13, "Se": 67.0}, "method": "One small cell of this glass. Two learned potentials were used, both NEPs fitted to r²SCAN-D3. The second is the first, fitted further with 1,739 structures of Sb with S, Se or Te. The second quenched this cell from the melt, at the density of its own larger glasses. The first's quench, which is also among the runs, only gave the glass's own record its density. r²SCAN-D3 in the DFT code relaxed the atoms without spin, with the volume held, and HSE06 was run on the result. A gap lies between a cell's highest filled and lowest empty levels at Γ. The gap without tail states leaves about four orbitals per hundred atoms out of each band. The formation energy is from the elements' crystals, with no correction. The quench is many orders of magnitude faster than any real melt's, and the glass has no hydrogen or pores, so a deposited film may be denser or lighter. This composition may crystallise or unmix when it is really melted. The potentials' structures are approximate, which can leave the gaps a little too narrow, and the second's haven't been compared with measurements. No glass with Sb and without Ge was compared with measurements.", "check_against_measurements": "None of these values has been checked against measurements.", "atoms_in_the_cell": {"As": 11, "Sb": 15, "Se": 53}, "shows_crystalline_order": false, "formation_energy_ev_per_atom": -0.08, "r2scan_gap_ev": null, "r2scan_gap_without_tail_states_ev": 1.558, "hse06_gap_ev": null, "hse06_gap_without_tail_states_ev": 2.015, "relaxation": {"converged": true, "largest_force_left_ev_per_angstrom": 0.052}, "structure_from_the_learned_potential": {"cubic_cell_side_angstrom": 13.338, "positions_angstrom": {"As": [[8.62, 7.23, 9.458], [7.874, 2.781, 1.886], [1.51, 4.383, 5.018], [4.653, 12.98, 9.139], [2.516, 10.299, 0.428], [2.337, 8.471, 6.968], [8.278, 5.25, 1.571], [9.465, 10.567, 11.013], [8.188, 12.786, 3.908], [11.17, 5.452, 12.352], [9.963, 8.958, 6.924]], "Sb": [[0.544, 7.191, 10.858], [4.75, 5.805, 4.104], [6.553, 4.425, 11.659], [11.692, 1.135, 5.357], [10.774, 0.309, 0.876], [8.947, 0.624, 10.008], [5.532, 8.569, 13.049], [12.87, 13.191, 10.067], [5.468, 10.142, 3.434], [10.489, 7.629, 3.321], [12.342, 11.064, 3.339], [1.78, 13.289, 6.568], [3.288, 4.95, 8.489], [5.118, 1.332, 4.42], [6.278, 10.526, 7.133]], "Se": [[1.671, 11.569, 8.579], [11.462, 10.787, 12.966], [1.69, 2.38, 3.556], [4.275, 11.38, 5.728], [0.391, 9.729, 7.756], [6.181, 13.028, 2.61], [2.747, 11.749, 2.43], [12.376, 4.496, 4.629], [7.796, 10.537, 4.88], [7.061, 3.796, 9.033], [10.807, 8.194, 9.069], [9.134, 6.713, 12.102], [9.463, 11.75, 2.163], [5.046, 6.862, 8.872], [8.464, 6.067, 3.837], [2.464, 5.542, 11.719], [5.416, 0.763, 11.232], [3.529, 1.375, 7.946], [13.241, 1.599, 7.452], [6.754, 13.016, 7.888], [8.152, 12.352, 11.915], [1.529, 10.447, 3.961], [8.162, 7.386, 6.925], [3.66, 8.787, 9.002], [9.508, 1.543, 6.779], [12.278, 5.234, 10.232], [7.407, 9.279, 10.147], [9.344, 4.238, 9.121], [11.142, 1.608, 11.034], [0.196, 2.574, 12.733], [8.16, 2.632, 12.533], [4.49, 10.954, 12.584], [11.617, 7.758, 5.643], [7.119, 2.949, 4.374], [5.024, 8.114, 5.232], [12.159, 5.72, 2.638], [3.472, 8.284, 1.329], [11.758, 11.913, 5.731], [5.989, 5.484, 1.026], [2.23, 6.099, 3.522], [10.191, 2.444, 2.387], [13.303, 10.912, 11.585], [1.285, 6.335, 7.514], [1.646, 4.271, 0.168], [1.467, 1.041, 11.51], [12.954, 13.323, 2.258], [10.254, 11.831, 9.054], [12.551, 7.283, 13.102], [7.215, 9.252, 1.494], [3.805, 2.601, 2.555], [4.417, 2.871, 11.446], [4.341, 4.186, 6.157], [9.992, 3.865, 6.896]]}}, "structure_relaxed_by_dft": {"cubic_cell_side_angstrom": 13.338, "positions_angstrom": {"As": [[8.458, 7.508, 9.028], [7.723, 2.596, 2.328], [1.207, 4.255, 5.138], [4.895, 12.944, 9.22], [2.493, 9.644, 0.262], [2.442, 8.412, 7.016], [8.301, 4.907, 1.693], [9.725, 10.618, 10.774], [7.881, 12.803, 3.718], [11.028, 5.194, 12.263], [10.079, 9.352, 6.772]], "Sb": [[0.176, 7.281, 10.686], [4.598, 5.515, 4.113], [6.923, 4.261, 11.722], [12.019, 1.315, 5.352], [10.371, 0.575, 0.96], [9.372, 0.782, 10.031], [5.727, 8.151, 13.052], [0.274, 0.498, 10.524], [5.337, 9.604, 3.218], [10.323, 7.45, 2.939], [11.995, 10.848, 3.522], [1.929, 13.298, 6.731], [3.41, 4.967, 8.631], [4.783, 1.266, 4.458], [6.103, 10.793, 6.934]], "Se": [[1.537, 11.505, 8.668], [12.176, 11.369, 0.102], [1.325, 2.269, 3.596], [3.968, 11.229, 5.648], [0.477, 9.708, 7.641], [5.763, 13.056, 2.605], [2.38, 11.165, 2.157], [12.187, 4.758, 4.762], [7.681, 10.575, 4.723], [6.98, 4.037, 9.082], [10.792, 8.167, 8.781], [8.869, 6.253, 11.721], [8.945, 11.875, 1.805], [5.076, 7.009, 8.917], [8.47, 5.879, 3.907], [2.46, 6.233, 11.528], [5.607, 0.754, 11.3], [3.313, 1.254, 8.564], [0.154, 1.84, 7.429], [6.714, 13.279, 7.662], [8.456, 12.4, 11.793], [1.037, 9.747, 3.465], [8.175, 7.951, 6.58], [3.624, 8.861, 9.079], [9.797, 1.351, 6.698], [12.302, 5.044, 10.174], [7.648, 9.617, 10.006], [9.348, 4.368, 8.882], [11.502, 1.678, 11.338], [0.521, 3.319, 13.298], [8.51, 2.501, 12.527], [4.432, 10.506, 12.539], [11.637, 8.331, 5.1], [6.867, 2.863, 4.563], [5.104, 7.841, 5.147], [12.183, 5.691, 2.555], [3.755, 7.853, 1.444], [12.277, 12.083, 5.785], [6.031, 5.218, 0.881], [2.038, 5.961, 3.715], [10.062, 2.251, 2.916], [0.35, 11.396, 11.692], [1.336, 6.314, 7.845], [2.057, 5.028, 0.205], [1.664, 1.365, 12.637], [12.787, 13.03, 1.797], [10.556, 11.987, 8.964], [12.036, 7.271, 12.933], [7.327, 8.871, 1.568], [3.436, 2.541, 2.618], [4.557, 2.771, 11.619], [4.333, 4.114, 6.31], [9.582, 3.728, 6.682]]}}, "notes_on_the_results": {"why_null": "Values of r2scan_gap_ev and hse06_gap_ev that aren't known to be sound are left out."}, "run_times": ["the first learned potential's quench at 0.5 K/ps in LAMMPS, 4 melts to a run, 4 runs (400 atoms): 6,451 to 6,506 s each on 4 vCPUs (AMD EPYC).", "the second learned potential's quench at 0.5 K/ps in LAMMPS, 16 melts to a run: 7,286 s on 16 vCPUs (AMD EPYC).", "the second learned potential's quench of small cells in LAMMPS, 6 cells to a run: 143 s on 8 vCPUs (AMD EPYC).", "r²SCAN-D3 relaxation of the atoms in the DFT code, 6 cells to a run: 703 s on 16 vCPUs (Intel Xeon).", "HSE06 single point, 6 cells to a run: 178 s on 16 vCPUs (AMD EPYC).", "r²SCAN-D3 single point, 6 cells to a run: 116 s on 16 vCPUs (Intel Xeon)."]}